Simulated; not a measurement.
{"series": "Ordered monolayers: R–COOH → RCOO* + ½ H₂; bare W(110); 4.04 molecules per nm²", "what_changes": "the tail", "about": "These values are gathered from the members' own records, and the series may have further members that aren't given here. A pair of members is compared in the methods that have both. The methods disagree on it if two put it in opposite orders, each by more than any stated margin, and it's otherwise too close to tell if one is within that margin. Signs are counted likewise. A percentage is null where the mean size is within the margin. Agreement between methods doesn't show that they're right.", "quantities": [{"quantity": "the energy of the equation, per molecule, in eV", "methods_and_checks": ["Plane-wave PAW DFT in VASP 6.6.1, at 0 K with no vibrations. rev-vdW-DF2 relaxed the structures, and r²SCAN+rVV10, optB88-vdW and BEEF-vdW are single points on those. These calculations missed our marks against measured monolayers, as their changes of work function are off by 69 to 87%, mostly too negative, and their energies are unchecked. A second, harder search of 55 random layers found a packing over 0.1 eV lower for 3 of them, by up to 0.3 eV (16%). It moved their changes of work function, which depend strongly on the packing, by about 0.14 eV (12%) on average, and by up to 1.6 eV."], "members": [{"member": "R = ethyl", "rev-vdW-DF2": -2.25, "r²SCAN+rVV10": -2.37, "optB88-vdW": -2.39, "BEEF-vdW": -1.9}, {"member": "R = pentafluorophenyl", "rev-vdW-DF2": -2.65, "r²SCAN+rVV10": -2.88, "optB88-vdW": -2.92, "BEEF-vdW": -2.29}, {"member": "R = phenyl", "note": "This layer is overcrowded: in rev-vdW-DF2 that of 3.54 per nm², at -3.17 eV a molecule, is lower even per area. A ring has leant over, and binds the metal through its own carbons, so its values are unlike an upright layer's, which in BEEF-vdW is often the lower.", "rev-vdW-DF2": -2.62, "r²SCAN+rVV10": -2.87, "optB88-vdW": -2.57, "BEEF-vdW": -1.74}, {"member": "R = benzyl", "note": "This layer is overcrowded: in rev-vdW-DF2 that of 3.54 per nm², at -3.24 eV a molecule, is lower even per area.", "rev-vdW-DF2": -2.57, "r²SCAN+rVV10": -2.76, "optB88-vdW": -2.81, "BEEF-vdW": -2.01}, {"member": "R = octyl", "note": "A carboxylate has bent over, and binds through its carbon too, with two single C–O bonds. Its dipole is unlike the upright form's.", "rev-vdW-DF2": -2.72, "r²SCAN+rVV10": -2.86, "optB88-vdW": -3.02, "BEEF-vdW": -2.2}, {"member": "R = 11-aminoundecyl", "note": "A carboxylate has bent over, and binds through its carbon too, with two single C–O bonds. Its dipole is unlike the upright form's.", "rev-vdW-DF2": -3.1, "r²SCAN+rVV10": -3.24, "optB88-vdW": -3.52, "BEEF-vdW": -2.56}, {"member": "R = 11-hydroxyundecyl", "note": "A carboxylate has bent over, and binds through its carbon too, with two single C–O bonds. Its dipole is unlike the upright form's.", "rev-vdW-DF2": -3.11, "r²SCAN+rVV10": -3.24, "optB88-vdW": -3.52, "BEEF-vdW": -2.47}, {"member": "R = undec-10-enyl", "note": "A carboxylate has bent over, and binds through its carbon too, with two single C–O bonds. Its dipole is unlike the upright form's.", "rev-vdW-DF2": -3.0, "r²SCAN+rVV10": -3.15, "optB88-vdW": -3.38, "BEEF-vdW": -2.44}, {"member": "R = undecyl", "note": "A carboxylate has bent over, and binds through its carbon too, with two single C–O bonds. Its dipole is unlike the upright form's.", "rev-vdW-DF2": -2.96, "r²SCAN+rVV10": -3.12, "optB88-vdW": -3.36, "BEEF-vdW": -2.36}, {"member": "R = 12,12,12-trifluorododecyl", "note": "A carboxylate has bent over, and binds through its carbon too, with two single C–O bonds. Its dipole is unlike the upright form's.", "rev-vdW-DF2": -3.1, "r²SCAN+rVV10": -3.28, "optB88-vdW": -3.57, "BEEF-vdW": -2.58}, {"member": "R = biphenyl-4-yl", "rev-vdW-DF2": -2.79, "r²SCAN+rVV10": -2.94, "optB88-vdW": -3.11, "BEEF-vdW": -2.36}, {"member": "R = dodecyl", "rev-vdW-DF2": -3.07, "r²SCAN+rVV10": -3.18, "optB88-vdW": -3.55, "BEEF-vdW": -2.69}, {"member": "R = octadecyl", "rev-vdW-DF2": -3.58, "r²SCAN+rVV10": -3.75, "optB88-vdW": -4.29, "BEEF-vdW": -2.8}], "agreement": {"margin": 0.1, "all methods": {"on_each_member's_sign": {"agree": 13, "disagree": 0}, "on_each_pair's_order": {"agree": 53, "disagree": 2, "too_close_to_tell": 23}}, "r²SCAN+rVV10 against rev-vdW-DF2": {"on_each_member's_sign": {"agree": 13, "disagree": 0}, "on_each_pair's_order": {"agree": 57, "disagree": 0, "too_close_to_tell": 21}, "mean_difference": -0.163, "mean_absolute_difference_as_percent_of_the_mean_size": 5.7, "mean_absolute_difference_in_changes_between_members_as_percent_of_their_mean_size": 12.2}, "optB88-vdW against rev-vdW-DF2": {"on_each_member's_sign": {"agree": 13, "disagree": 0}, "on_each_pair's_order": {"agree": 62, "disagree": 0, "too_close_to_tell": 16}, "mean_difference": -0.345, "mean_absolute_difference_as_percent_of_the_mean_size": 12.2, "mean_absolute_difference_in_changes_between_members_as_percent_of_their_mean_size": 53.4}, "BEEF-vdW against rev-vdW-DF2": {"on_each_member's_sign": {"agree": 13, "disagree": 0}, "on_each_pair's_order": {"agree": 56, "disagree": 1, "too_close_to_tell": 21}, "mean_difference": 0.548, "mean_absolute_difference_as_percent_of_the_mean_size": 19.0, "mean_absolute_difference_in_changes_between_members_as_percent_of_their_mean_size": 46.8}}}, {"quantity": "the change of work function, in eV", "methods_and_checks": ["Plane-wave PAW DFT in VASP 6.6.1, at 0 K with no vibrations. rev-vdW-DF2 relaxed the structures, and r²SCAN+rVV10, optB88-vdW and BEEF-vdW are single points on those. These calculations missed our marks against measured monolayers, as their changes of work function are off by 69 to 87%, mostly too negative, and their energies are unchecked. A second, harder search of 55 random layers found a packing over 0.1 eV lower for 3 of them, by up to 0.3 eV (16%). It moved their changes of work function, which depend strongly on the packing, by about 0.14 eV (12%) on average, and by up to 1.6 eV."], "members": [{"member": "R = ethyl", "rev-vdW-DF2": -1.91, "r²SCAN+rVV10": -2.04, "optB88-vdW": -1.87, "BEEF-vdW": -1.81}, {"member": "R = pentafluorophenyl", "rev-vdW-DF2": -0.07, "r²SCAN+rVV10": -0.26, "optB88-vdW": 0.02, "BEEF-vdW": 0.08}, {"member": "R = phenyl", "note": "This layer is overcrowded: in rev-vdW-DF2 that of 3.54 per nm², at -3.17 eV a molecule, is lower even per area. A ring has leant over, and binds the metal through its own carbons, so its values are unlike an upright layer's, which in BEEF-vdW is often the lower.", "rev-vdW-DF2": -1.14, "r²SCAN+rVV10": -1.26, "optB88-vdW": -1.08, "BEEF-vdW": -1.02}, {"member": "R = benzyl", "note": "This layer is overcrowded: in rev-vdW-DF2 that of 3.54 per nm², at -3.24 eV a molecule, is lower even per area.", "rev-vdW-DF2": -1.83, "r²SCAN+rVV10": -1.99, "optB88-vdW": -1.77, "BEEF-vdW": -1.72}, {"member": "R = octyl", "note": "A carboxylate has bent over, and binds through its carbon too, with two single C–O bonds. Its dipole is unlike the upright form's.", "rev-vdW-DF2": -1.55, "r²SCAN+rVV10": -1.68, "optB88-vdW": -1.49, "BEEF-vdW": -1.45}, {"member": "R = 11-aminoundecyl", "note": "A carboxylate has bent over, and binds through its carbon too, with two single C–O bonds. Its dipole is unlike the upright form's.", "rev-vdW-DF2": -2.22, "r²SCAN+rVV10": -2.35, "optB88-vdW": -2.16, "BEEF-vdW": -2.1}, {"member": "R = 11-hydroxyundecyl", "note": "A carboxylate has bent over, and binds through its carbon too, with two single C–O bonds. Its dipole is unlike the upright form's.", "rev-vdW-DF2": -2.02, "r²SCAN+rVV10": -2.15, "optB88-vdW": -1.96, "BEEF-vdW": -1.9}, {"member": "R = undec-10-enyl", "note": "A carboxylate has bent over, and binds through its carbon too, with two single C–O bonds. Its dipole is unlike the upright form's.", "rev-vdW-DF2": -1.32, "r²SCAN+rVV10": -1.42, "optB88-vdW": -1.26, "BEEF-vdW": -1.22}, {"member": "R = undecyl", "note": "A carboxylate has bent over, and binds through its carbon too, with two single C–O bonds. Its dipole is unlike the upright form's.", "rev-vdW-DF2": -1.54, "r²SCAN+rVV10": -1.66, "optB88-vdW": -1.48, "BEEF-vdW": -1.44}, {"member": "R = 12,12,12-trifluorododecyl", "note": "A carboxylate has bent over, and binds through its carbon too, with two single C–O bonds. Its dipole is unlike the upright form's.", "rev-vdW-DF2": -0.51, "r²SCAN+rVV10": -0.62, "optB88-vdW": -0.44, "BEEF-vdW": -0.4}, {"member": "R = biphenyl-4-yl", "rev-vdW-DF2": -1.89, "r²SCAN+rVV10": -2.04, "optB88-vdW": -1.85, "BEEF-vdW": -1.79}, {"member": "R = dodecyl", "rev-vdW-DF2": -2.06, "r²SCAN+rVV10": -2.23, "optB88-vdW": -2.02, "BEEF-vdW": -1.97}, {"member": "R = octadecyl", "rev-vdW-DF2": -2.0, "r²SCAN+rVV10": -2.18, "optB88-vdW": -1.96, "BEEF-vdW": -1.92}], "agreement": {"margin": 0.3, "all methods": {"on_each_member's_sign": {"agree": 12, "disagree": 0, "too_close_to_tell": 1}, "on_each_pair's_order": {"agree": 53, "disagree": 0, "too_close_to_tell": 25}}, "r²SCAN+rVV10 against rev-vdW-DF2": {"on_each_member's_sign": {"agree": 12, "disagree": 0, "too_close_to_tell": 1}, "on_each_pair's_order": {"agree": 54, "disagree": 0, "too_close_to_tell": 24}, "mean_difference": -0.14, "mean_absolute_difference_as_percent_of_the_mean_size": 9.1, "mean_absolute_difference_in_changes_between_members_as_percent_of_their_mean_size": 4.6}, "optB88-vdW against rev-vdW-DF2": {"on_each_member's_sign": {"agree": 12, "disagree": 0, "too_close_to_tell": 1}, "on_each_pair's_order": {"agree": 53, "disagree": 0, "too_close_to_tell": 25}, "mean_difference": 0.0569, "mean_absolute_difference_as_percent_of_the_mean_size": 3.7, "mean_absolute_difference_in_changes_between_members_as_percent_of_their_mean_size": 2.2}, "BEEF-vdW against rev-vdW-DF2": {"on_each_member's_sign": {"agree": 12, "disagree": 0, "too_close_to_tell": 1}, "on_each_pair's_order": {"agree": 53, "disagree": 0, "too_close_to_tell": 25}, "mean_difference": 0.108, "mean_absolute_difference_as_percent_of_the_mean_size": 7.0, "mean_absolute_difference_in_changes_between_members_as_percent_of_their_mean_size": 2.7}}}]}